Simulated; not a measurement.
{"material": "P-4m2 InGaSb₂(100) [zincblende (110)] on R-3m Sb₂Te₃(0001)", "family": "junctions of semiconductors and insulators", "design": {"substrate": "Sb2Te3", "film": "InGaSb2", "fit": 1}, "method": "One abrupt interface between two stoichiometric slabs in vacuum, at 0 K, with the film strained to the substrate. Indices are on the axes of each space group's standard setting. Each crystal was relaxed beforehand in r²SCAN+rVV10 in VASP. The learned potential PET-MAD ranked its faces and endings, and with D3 chose the arrangement, and but for magnetic metals and some other magnets set the film's thinning and inner displacements and each slab's far face, which DFT holds as they are. r²SCAN+rVV10 in our DFT code (PAW, 480 eV, dipole correction) relaxed up to 6 Å on each side of the interface, and the same atoms of each slab alone, for up to three pairs of endings. The values are those of the pair with the highest work of separation less the cost of its two cuts, which is the potential's less what the bare slabs gain in DFT. Band edges are those of the unstrained bulk crystals in HSE06, plus any spin–orbit shift, lined up by the atoms' potentials in each slab's middle, and followed to the interface along any field there. The spin–orbit shifts of Sb₂Te₃ and InGaSb₂ are HSE06's own, on that build. They're how far the whole zone's edges move, against the mean potential, when the coupling is turned on.", "check_against_measurements": {"summary": "The valence offsets were compared with published measurements on 103 pairs, whatever face was measured, and the conduction offsets on 40, many of them derived from measured gaps. They were 0.91 and 0.93 eV off (root mean square). Half of the valence offsets were within 0.38 eV, but 19 missed by over 1 eV, and the worst by 3.9 eV. Sorted afterwards, those with a face that is said to be made neutral by a partly filled plane, or with a warning of a field, did no better than predicting no change, and those with a gap of over 6 eV were about 1.2 eV off. The work and the dipole are unchecked. About a fifth of the library was added after this comparison: most of its magnets, ordered alloys and semimetals, every crystal of over 24 atoms, and those with Pr, Nd or a noble gas.", "properties": {"valence offset": {"bar": "missed, with a mean error in a change of 0.92 eV, against a bar of 0.35 and 1.76 for predicting no change", "least_change_taken_as_resolved": "0.95 eV"}, "conduction offset": {"bar": "missed, with a mean error in a change of 0.70 eV, against a bar of 0.35 and 1.42 for predicting no change", "least_change_taken_as_resolved": "0.95 eV"}}}, "known_limit": "Our DFT code often warns that a k-mesh, which is shifted off Γ, lacks the crystal's symmetry. For 107 bulk crystals with that warning, the HSE06 gaps were within 0.1 eV of VASP's. Its effect on the slabs is untested.", "warnings": ["Under this face, InGaSb₂'s ordered cell has planes with unlike shares of In and Ga, where a random alloy's are alike. So its bare levels and the values belong to this ordering and ending, and needn't be the alloy's.", "InGaSb₂ is a small ordered cell, which stands for a crystal whose mixed atoms are usually disordered. Its gap and band edges may differ from a random one's by a few tenths of an eV.", "Nothing tests how far the two crystals would react in time, or whether this interface could be grown. Other faces, endings or oxygen contents can give very different values."], "caution": "Some of these results are doubtful; see the notes after them.", "substrate": {"formula": "Sb2Te3", "space_group": "R-3m", "lattice_lengths_A": [4.282, 4.282, 31.137], "face": "(0001)", "cells_in_the_ending": 1, "outer_planes_before_relaxing": "Te, Sb at 1.7 Å", "on_the_relaxed_bare_face": "each element's outermost atom lies at a depth of 0.0 Å for Te and 1.7 Å for Sb", "hse06_gap_eV": null, "r2scan_rvv10_gap_without_spin_orbit_coupling_eV": 0.32, "spin_orbit_coupling_included": true, "bare_ionisation_energy_eV": null, "bare_electron_affinity_eV": null}, "film": {"formula": "InGaSb2", "space_group": "P-4m2", "lattice_lengths_A": [4.445, 4.445, 6.388], "face": "(100)", "cells_in_the_ending": 1, "outer_planes_before_relaxing": "InSb, GaSb at 2.2 Å", "on_the_relaxed_bare_face": "each element's outermost atom lies at a depth of 0.0 Å for Sb, 0.7 Å for In and 2.5 Å for Ga", "note": "The lattice lengths are the unstrained crystal's, and the bare levels the strained film's.", "hse06_gap_eV": 0.08, "r2scan_rvv10_gap_without_spin_orbit_coupling_eV": 0.06, "spin_orbit_coupling_included": true, "bare_ionisation_energy_eV": 4.3, "bare_electron_affinity_eV": 4.21}, "fit": "6 cells of InGaSb₂(100) on 10 of Sb₂Te₃(0001), with [011] along [10-10], in 158.8 Å² and 270 atoms; the film is strained by −2.0% and −4.9% in the plane and +2.9% along its normal", "values": {"valence_offset_eV": null, "conduction_offset_eV": null, "work_of_separation_J_per_m2": 0.24, "shortest_distance_across_A": 3.35, "interface_dipole_eV": null, "alignment": null}, "standard_errors": {}, "definitions": {"valence_offset_eV": "The film's valence edge less the substrate's.", "conduction_offset_eV": "The film's conduction edge less the substrate's.", "work_of_separation_J_per_m2": "The energy to part the interface into two relaxed slabs, with the film still strained.", "shortest_distance_across_A": "The shortest distance between an atom of the substrate and one of the film.", "interface_dipole_eV": "How far joining raises the film's levels against the substrate's, from where a common vacuum level puts them."}, "search": ["the learned potential PET-MAD, with D3's dispersion, relaxed 32 placings of 2 pairs of endings, and has a work of separation of 0.24 J/m² for this one", "Sb₂Te₃ ends, before relaxing and in one cell of its face, in Te, Sb at 1.7 Å", "InGaSb₂ ends, before relaxing and in one cell of its face, in InSb, GaSb at 2.2 Å", "InGaSb₂'s indices are on its ordered cell's axes, and its (100) is the (110) face of its parent zincblende"], "other_endings": null, "bonding": "shortest distance across 3.35 Å (Sb–Te, the film's atom first); contacts within 1.17 times their covalent radii and 0.7 Å of both atoms' shortest: none", "structure": {"cell_A": [[0.0, 7.417, 0.0], [-21.41, 0.0, 0.0], [0.0, 0.0, 67.2]], "symbols": "Te Sb Te Sb Te Te Sb Te Sb Te Te Sb Te Sb Te Te Sb Te Sb Te Te Sb Te Sb Te Te Sb Te Sb Te Te Sb Te Sb Te Te Sb Te Sb Te Te Sb Te Sb Te Te Sb Te Sb Te Te Sb Te Sb Te Te Sb Te Sb Te Te Sb Te Sb Te Te Sb Te Sb Te Te Sb Te Sb Te Te Sb Te Sb Te Te Sb Te Sb Te Te Sb Te Sb Te Te Sb Te Sb Te Te Sb Te Sb Te Te Sb Te Sb Te Te Sb Te Sb Te Te Sb Te Sb Te Te Sb Te Sb Te Te Sb Te Sb Te Te Sb Te Sb Te Te Sb Te Sb Te Te Sb Te Sb Te Te Sb Te Sb Te Te Sb Te Sb Te Ga Sb In Sb Ga Sb In Sb Ga Sb In Sb Ga Sb In Sb Ga Sb In Sb Ga Sb In Sb Ga Sb In Sb Ga Sb In Sb Ga Sb In Sb Ga Sb In Sb Ga Sb In Sb Ga Sb In Sb Ga Sb In Sb Ga Sb In Sb Ga Sb In Sb Ga Sb In Sb Ga Sb In Sb Ga Sb In Sb Ga Sb In Sb Ga Sb In Sb Ga Sb In Sb Ga Sb In Sb Ga Sb In Sb Ga Sb In Sb Ga Sb In Sb Ga Sb In Sb Ga Sb In Sb Ga Sb In Sb Ga Sb In Sb Ga Sb In Sb", "substrate_atoms": 150, "positions_from_the_learned_potential_A": [[-17.12, 0.0, 7.47], [-14.98, 1.24, 9.16], [-17.13, 2.47, 11.13], [-14.99, 3.71, 13.1], [-14.99, 1.24, 14.8], [-17.13, 2.47, 17.83], [-17.13, 0.0, 19.53], [-14.99, 1.24, 21.5], [-17.13, 2.47, 23.48], [-14.99, 3.71, 25.18], [-14.99, 1.24, 28.21], [-17.13, 2.47, 29.91], [-17.14, 7.35, 31.97], [-14.95, 1.21, 33.88], [-17.08, 2.36, 35.76], [-19.26, 3.71, 7.47], [-17.12, 4.95, 9.16], [-19.27, 6.18, 11.13], [-17.13, 7.42, 13.1], [-17.13, 4.94, 14.8], [-19.27, 6.18, 17.83], [-19.27, 3.71, 19.53], [-17.13, 4.94, 21.5], [-19.27, 6.18, 23.48], [-17.13, 7.42, 25.18], [-17.13, 4.94, 28.21], [-19.27, 6.18, 29.91], [-19.29, 3.72, 31.99], [-17.12, 4.96, 33.92], [-19.27, 6.11, 35.62], [-12.84, 0.0, 7.47], [-10.7, 1.24, 9.16], [-12.84, 2.47, 11.13], [-10.71, 3.71, 13.1], [-10.71, 1.24, 14.8], [-12.85, 2.47, 17.83], [-12.85, 0.0, 19.53], [-10.71, 1.24, 21.5], [-12.85, 2.47, 23.48], [-10.71, 3.71, 25.18], [-10.71, 1.24, 28.21], [-12.85, 2.47, 29.91], [-12.87, 7.41, 31.88], [-10.67, 1.21, 33.8], [-12.75, 2.41, 35.47], [-14.98, 3.71, 7.47], [-12.84, 4.95, 9.16], [-14.99, 6.18, 11.13], [-12.85, 7.42, 13.1], [-12.85, 4.94, 14.8], [-14.99, 6.18, 17.83], [-14.99, 3.71, 19.53], [-12.85, 4.94, 21.5], [-14.99, 6.18, 23.48], [-12.85, 7.42, 25.18], [-12.85, 4.94, 28.21], [-14.99, 6.18, 29.91], [-15.0, 3.69, 31.87], [-12.81, 4.93, 33.8], [-14.86, 6.17, 35.55], [-8.56, 0.0, 7.47], [-6.42, 1.24, 9.16], [-8.56, 2.47, 11.13], [-6.42, 3.71, 13.1], [-6.42, 1.24, 14.8], [-8.56, 2.47, 17.83], [-8.56, 0.0, 19.53], [-6.42, 1.24, 21.5], [-8.56, 2.47, 23.48], [-6.42, 3.71, 25.18], [-6.42, 1.24, 28.21], [-8.56, 2.47, 29.91], [-8.56, 0.0, 31.79], [-6.44, 1.3, 33.75], [-8.55, 2.54, 35.47], [-10.7, 3.71, 7.47], [-8.56, 4.95, 9.16], [-10.7, 6.18, 11.13], [-8.56, 7.42, 13.1], [-8.56, 4.94, 14.8], [-10.71, 6.18, 17.83], [-10.71, 3.71, 19.53], [-8.56, 4.94, 21.5], [-10.71, 6.18, 23.48], [-8.56, 7.42, 25.18], [-8.56, 4.94, 28.21], [-10.71, 6.18, 29.91], [-10.71, 3.68, 31.83], [-8.61, 4.96, 33.76], [-10.71, 6.14, 35.53], [-4.28, 0.0, 7.47], [-2.14, 1.24, 9.16], [-4.28, 2.47, 11.13], [-2.14, 3.71, 13.1], [-2.14, 1.24, 14.8], [-4.28, 2.47, 17.83], [-4.28, 0.0, 19.53], [-2.14, 1.24, 21.5], [-4.28, 2.47, 23.48], [-2.14, 3.71, 25.18], [-2.14, 1.24, 28.21], [-4.28, 2.47, 29.91], [-4.26, 0.01, 31.89], [-2.21, 1.26, 33.92], [-4.42, 2.47, 35.58], [-6.42, 3.71, 7.47], [-4.28, 4.95, 9.16], [-6.42, 6.18, 11.13], [-4.28, 7.42, 13.1], [-4.28, 4.94, 14.8], [-6.42, 6.18, 17.83], [-6.42, 3.71, 19.53], [-4.28, 4.94, 21.5], [-6.42, 6.18, 23.48], [-4.28, 7.42, 25.18], [-4.28, 4.94, 28.21], [-6.42, 6.18, 29.91], [-6.4, 3.76, 31.84], [-4.31, 4.97, 33.88], [-6.52, 6.27, 35.41], [-21.41, 0.0, 7.47], [-19.27, 1.24, 9.16], [-21.41, 2.47, 11.13], [-19.27, 3.71, 13.1], [-19.27, 1.24, 14.8], [-21.41, 2.47, 17.83], [-21.41, 0.0, 19.53], [-19.27, 1.24, 21.5], [-0.0, 2.47, 23.48], [-19.27, 3.71, 25.18], [-19.27, 1.24, 28.21], [-21.41, 2.47, 29.91], [-21.41, 0.04, 31.93], [-19.28, 1.2, 33.98], [-0.01, 2.52, 35.58], [-2.14, 3.71, 7.47], [-21.41, 4.95, 9.16], [-2.14, 6.18, 11.13], [-0.0, 7.42, 13.1], [-0.0, 4.94, 14.8], [-2.14, 6.18, 17.83], [-2.14, 3.71, 19.53], [-0.0, 4.94, 21.5], [-2.14, 6.18, 23.48], [-0.0, 7.42, 25.18], [-21.41, 4.94, 28.21], [-2.14, 6.18, 29.91], [-2.14, 3.71, 31.91], [-21.4, 4.93, 33.87], [-2.22, 6.25, 35.7], [-3.33, 2.12, 58.84], [-2.23, 7.32, 59.73], [-3.03, 6.29, 57.2], [-2.24, 3.63, 57.01], [-3.08, 2.49, 54.79], [-2.13, 0.05, 54.79], [-3.08, 6.21, 52.51], [-2.27, 3.59, 52.51], [-3.08, 2.49, 50.22], [-2.13, 0.05, 50.22], [-3.08, 6.21, 47.94], [-2.27, 3.59, 47.93], [-3.08, 2.49, 45.65], [-2.13, 0.05, 45.65], [-3.04, 6.23, 43.31], [-2.28, 3.57, 43.36], [-3.01, 2.5, 41.01], [-2.08, 0.04, 41.0], [-3.17, 5.94, 38.91], [-2.38, 3.32, 38.57], [-6.9, 4.59, 58.84], [-5.79, 2.38, 59.73], [-6.59, 1.35, 57.2], [-5.81, 6.1, 57.01], [-6.64, 4.96, 54.79], [-5.7, 2.52, 54.79], [-6.65, 1.27, 52.51], [-5.84, 6.06, 52.51], [-6.64, 4.96, 50.22], [-5.7, 2.52, 50.22], [-6.65, 1.27, 47.94], [-5.84, 6.06, 47.93], [-6.64, 4.96, 45.65], [-5.7, 2.52, 45.65], [-6.66, 1.27, 43.36], [-5.8, 6.07, 43.42], [-6.52, 5.0, 41.11], [-5.66, 2.51, 41.08], [-6.87, 0.87, 39.21], [-5.93, 5.77, 38.66], [-14.04, 2.12, 58.84], [-12.93, 7.32, 59.73], [-13.73, 6.29, 57.2], [-12.95, 3.63, 57.01], [-13.78, 2.49, 54.79], [-12.84, 0.05, 54.79], [-13.79, 6.21, 52.51], [-12.98, 3.59, 52.51], [-13.78, 2.49, 50.22], [-12.84, 0.05, 50.22], [-13.79, 6.21, 47.94], [-12.98, 3.59, 47.93], [-13.78, 2.49, 45.65], [-12.84, 0.05, 45.65], [-13.8, 6.25, 43.35], [-12.99, 3.62, 43.4], [-13.78, 2.59, 41.08], [-12.81, 0.15, 41.1], [-14.09, 5.97, 39.24], [-13.12, 3.47, 38.67], [-10.47, 7.06, 58.84], [-9.36, 4.85, 59.73], [-10.16, 3.82, 57.2], [-9.38, 1.16, 57.01], [-10.21, 0.01, 54.79], [-9.27, 5.0, 54.79], [-10.22, 3.74, 52.51], [-9.41, 1.12, 52.51], [-10.21, 0.01, 50.22], [-9.27, 5.0, 50.22], [-10.22, 3.74, 47.94], [-9.41, 1.12, 47.93], [-10.21, 0.01, 45.65], [-9.27, 5.0, 45.65], [-10.22, 3.75, 43.36], [-9.42, 1.12, 43.37], [-10.16, 0.06, 41.02], [-9.19, 5.03, 41.11], [-10.44, 3.42, 39.25], [-9.55, 0.9, 38.57], [-17.6, 4.59, 58.84], [-16.5, 2.38, 59.73], [-17.3, 1.35, 57.2], [-16.52, 6.1, 57.01], [-17.35, 4.96, 54.79], [-16.41, 2.52, 54.79], [-17.36, 1.27, 52.51], [-16.55, 6.06, 52.51], [-17.35, 4.96, 50.22], [-16.41, 2.52, 50.22], [-17.36, 1.27, 47.94], [-16.55, 6.06, 47.93], [-17.35, 4.96, 45.65], [-16.41, 2.52, 45.65], [-17.34, 1.32, 43.3], [-16.56, 6.08, 43.38], [-17.3, 5.06, 41.03], [-16.42, 2.57, 40.98], [-17.49, 1.15, 38.79], [-16.74, 5.89, 38.58], [-21.17, 7.06, 58.84], [-20.07, 4.85, 59.73], [-20.87, 3.82, 57.2], [-20.08, 1.16, 57.01], [-20.92, 0.01, 54.79], [-19.98, 5.0, 54.79], [-20.92, 3.74, 52.51], [-20.11, 1.12, 52.51], [-20.92, 0.01, 50.22], [-19.98, 5.0, 50.22], [-20.92, 3.74, 47.94], [-20.11, 1.12, 47.93], [-20.92, 0.01, 45.65], [-19.98, 5.0, 45.65], [-20.93, 3.74, 43.36], [-20.11, 1.12, 43.38], [-20.84, 0.07, 41.04], [-19.94, 5.03, 41.1], [-21.13, 3.37, 39.24], [-20.25, 0.87, 38.59]], "relaxed_positions_A": [[-17.12, 0.0, 7.47], [-14.98, 1.24, 9.16], [-17.13, 2.47, 11.13], [-14.99, 3.71, 13.1], [-14.99, 1.24, 14.8], [-17.13, 2.47, 17.83], [-17.13, 0.0, 19.53], [-14.99, 1.24, 21.5], [-17.13, 2.47, 23.48], [-14.99, 3.71, 25.18], [-14.99, 1.24, 28.21], [-17.13, 2.47, 29.91], [-17.14, 7.37, 31.95], [-14.96, 1.2, 33.87], [-17.09, 2.38, 35.71], [-19.26, 3.71, 7.47], [-17.12, 4.95, 9.16], [-19.27, 6.18, 11.13], [-17.13, 7.42, 13.1], [-17.13, 4.94, 14.8], [-19.27, 6.18, 17.83], [-19.27, 3.71, 19.53], [-17.13, 4.94, 21.5], [-19.27, 6.18, 23.48], [-17.13, 7.42, 25.18], [-17.13, 4.94, 28.21], [-19.27, 6.18, 29.91], [-19.28, 3.71, 31.98], [-17.13, 4.93, 33.91], [-19.26, 6.11, 35.62], [-12.84, 0.0, 7.47], [-10.7, 1.24, 9.16], [-12.84, 2.47, 11.13], [-10.71, 3.71, 13.1], [-10.71, 1.24, 14.8], [-12.85, 2.47, 17.83], [-12.85, 0.0, 19.53], [-10.71, 1.24, 21.5], [-12.85, 2.47, 23.48], [-10.71, 3.71, 25.18], [-10.71, 1.24, 28.21], [-12.85, 2.47, 29.91], [-12.86, 7.4, 31.88], [-10.68, 1.21, 33.8], [-12.76, 2.4, 35.48], [-14.98, 3.71, 7.47], [-12.84, 4.95, 9.16], [-14.99, 6.18, 11.13], [-12.85, 7.42, 13.1], [-12.85, 4.94, 14.8], [-14.99, 6.18, 17.83], [-14.99, 3.71, 19.53], [-12.85, 4.94, 21.5], [-14.99, 6.18, 23.48], [-12.85, 7.42, 25.18], [-12.85, 4.94, 28.21], [-14.99, 6.18, 29.91], [-15.01, 3.69, 31.87], [-12.8, 4.92, 33.82], [-14.87, 6.15, 35.54], [-8.56, 0.0, 7.47], [-6.42, 1.24, 9.16], [-8.56, 2.47, 11.13], [-6.42, 3.71, 13.1], [-6.42, 1.24, 14.8], [-8.56, 2.47, 17.83], [-8.56, 0.0, 19.53], [-6.42, 1.24, 21.5], [-8.56, 2.47, 23.48], [-6.42, 3.71, 25.18], [-6.42, 1.24, 28.21], [-8.56, 2.47, 29.91], [-8.56, -0.01, 31.79], [-6.43, 1.29, 33.77], [-8.55, 2.52, 35.49], [-10.7, 3.71, 7.47], [-8.56, 4.95, 9.16], [-10.7, 6.18, 11.13], [-8.56, 7.42, 13.1], [-8.56, 4.94, 14.8], [-10.71, 6.18, 17.83], [-10.71, 3.71, 19.53], [-8.56, 4.94, 21.5], [-10.71, 6.18, 23.48], [-8.56, 7.42, 25.18], [-8.56, 4.94, 28.21], [-10.71, 6.18, 29.91], [-10.71, 3.67, 31.83], [-8.59, 4.95, 33.77], [-10.71, 6.13, 35.53], [-4.28, 0.0, 7.47], [-2.14, 1.24, 9.16], [-4.28, 2.47, 11.13], [-2.14, 3.71, 13.1], [-2.14, 1.24, 14.8], [-4.28, 2.47, 17.83], [-4.28, 0.0, 19.53], [-2.14, 1.24, 21.5], [-4.28, 2.47, 23.48], [-2.14, 3.71, 25.18], [-2.14, 1.24, 28.21], [-4.28, 2.47, 29.91], [-4.26, 0.0, 31.89], [-2.19, 1.25, 33.92], [-4.39, 2.46, 35.58], [-6.42, 3.71, 7.47], [-4.28, 4.95, 9.16], [-6.42, 6.18, 11.13], [-4.28, 7.42, 13.1], [-4.28, 4.94, 14.8], [-6.42, 6.18, 17.83], [-6.42, 3.71, 19.53], [-4.28, 4.94, 21.5], [-6.42, 6.18, 23.48], [-4.28, 7.42, 25.18], [-4.28, 4.94, 28.21], [-6.42, 6.18, 29.91], [-6.4, 3.75, 31.85], [-4.3, 4.97, 33.89], [-6.51, 6.24, 35.43], [-21.41, 0.0, 7.47], [-19.27, 1.24, 9.16], [-21.41, 2.47, 11.13], [-19.27, 3.71, 13.1], [-19.27, 1.24, 14.8], [-21.41, 2.47, 17.83], [-21.41, 0.0, 19.53], [-19.27, 1.24, 21.5], [0.0, 2.47, 23.48], [-19.27, 3.71, 25.18], [-19.27, 1.24, 28.21], [-21.41, 2.47, 29.91], [-21.4, 0.03, 31.93], [-19.27, 1.2, 33.98], [-0.02, 2.49, 35.58], [-2.14, 3.71, 7.47], [-21.41, 4.95, 9.16], [-2.14, 6.18, 11.13], [0.0, 7.42, 13.1], [0.0, 4.94, 14.8], [-2.14, 6.18, 17.83], [-2.14, 3.71, 19.53], [0.0, 4.94, 21.5], [-2.14, 6.18, 23.48], [0.0, 7.42, 25.18], [-21.41, 4.94, 28.21], [-2.14, 6.18, 29.91], [-2.14, 3.71, 31.91], [-21.4, 4.93, 33.86], [-2.21, 6.23, 35.68], [-3.32, 2.13, 58.87], [-2.22, 7.34, 59.77], [-3.02, 6.31, 57.24], [-2.23, 3.65, 57.04], [-3.07, 2.5, 54.83], [-2.12, 0.07, 54.83], [-3.07, 6.23, 52.54], [-2.26, 3.61, 52.54], [-3.07, 2.5, 50.26], [-2.12, 0.07, 50.26], [-3.07, 6.23, 47.97], [-2.26, 3.61, 47.97], [-3.07, 2.5, 45.69], [-2.12, 0.07, 45.69], [-3.03, 6.23, 43.36], [-2.28, 3.58, 43.37], [-3.02, 2.53, 41.03], [-2.08, 0.06, 41.04], [-3.2, 5.91, 39.02], [-2.38, 3.31, 38.56], [-6.89, 4.61, 58.87], [-5.78, 2.4, 59.77], [-6.58, 1.36, 57.24], [-5.8, 6.12, 57.04], [-6.63, 4.97, 54.83], [-5.69, 2.54, 54.83], [-6.64, 1.29, 52.54], [-5.83, 6.08, 52.54], [-6.63, 4.97, 50.26], [-5.69, 2.54, 50.26], [-6.64, 1.29, 47.97], [-5.83, 6.08, 47.97], [-6.63, 4.97, 45.69], [-5.69, 2.54, 45.69], [-6.64, 1.28, 43.4], [-5.8, 6.08, 43.44], [-6.55, 5.0, 41.16], [-5.66, 2.52, 41.1], [-6.88, 0.89, 39.22], [-5.95, 5.76, 38.7], [-14.03, 2.13, 58.87], [-12.92, 7.34, 59.77], [-13.72, 6.31, 57.24], [-12.94, 3.65, 57.04], [-13.77, 2.5, 54.83], [-12.83, 0.07, 54.83], [-13.78, 6.23, 52.54], [-12.97, 3.61, 52.54], [-13.77, 2.5, 50.26], [-12.83, 0.07, 50.26], [-13.78, 6.23, 47.97], [-12.97, 3.61, 47.97], [-13.77, 2.5, 45.69], [-12.83, 0.07, 45.69], [-13.79, 6.26, 43.39], [-12.98, 3.63, 43.42], [-13.78, 2.61, 41.12], [-12.81, 0.16, 41.13], [-14.06, 5.97, 39.28], [-13.14, 3.46, 38.69], [-10.46, 7.08, 58.87], [-9.35, 4.87, 59.77], [-10.15, 3.83, 57.24], [-9.37, 1.17, 57.04], [-10.2, 0.03, 54.83], [-9.26, 5.01, 54.83], [-10.21, 3.76, 52.54], [-9.4, 1.13, 52.54], [-10.2, 0.03, 50.26], [-9.26, 5.01, 50.26], [-10.21, 3.76, 47.97], [-9.4, 1.13, 47.97], [-10.2, 0.03, 45.69], [-9.26, 5.01, 45.69], [-10.21, 3.76, 43.4], [-9.41, 1.12, 43.39], [-10.16, 0.07, 41.06], [-9.21, 5.03, 41.13], [-10.43, 3.42, 39.25], [-9.57, 0.88, 38.58], [-17.59, 4.61, 58.87], [-16.49, 2.4, 59.77], [-17.29, 1.36, 57.24], [-16.5, 6.12, 57.04], [-17.34, 4.97, 54.83], [-16.4, 2.54, 54.83], [-17.35, 1.29, 52.54], [-16.53, 6.08, 52.54], [-17.34, 4.97, 50.26], [-16.4, 2.54, 50.26], [-17.35, 1.29, 47.97], [-16.53, 6.08, 47.97], [-17.34, 4.97, 45.69], [-16.4, 2.54, 45.69], [-17.34, 1.32, 43.36], [-16.54, 6.09, 43.4], [-17.31, 5.07, 41.07], [-16.42, 2.58, 41.04], [-17.53, 1.07, 38.96], [-16.73, 5.85, 38.59], [-21.16, 7.08, 58.87], [-20.06, 4.87, 59.77], [-20.86, 3.83, 57.24], [-20.07, 1.17, 57.04], [-20.91, 0.03, 54.83], [-19.97, 5.01, 54.83], [-20.91, 3.76, 52.54], [-20.1, 1.13, 52.54], [-20.91, 0.03, 50.26], [-19.97, 5.01, 50.26], [-20.91, 3.76, 47.97], [-20.1, 1.13, 47.97], [-20.91, 0.03, 45.69], [-19.97, 5.01, 45.69], [-20.93, 3.75, 43.41], [-20.1, 1.12, 43.4], [-20.85, 0.09, 41.07], [-19.95, 5.04, 41.14], [-21.12, 3.4, 39.26], [-20.27, 0.87, 38.59]], "largest_force_eV_per_A": 0.044}, "notes_on_the_results": {"warnings": ["Over the whole zone, and with spin–orbit coupling, HSE06 leaves Sb₂Te₃ next to no gap, so it has no band edges to line up.", "Spin–orbit coupling may close or invert InGaSb₂'s gap, so its edges may be out by a few tenths of an eV.", "The comparison with measurements had no search of the whole zone, and took every spin–orbit shift from r²SCAN, so it doesn't test how the edges of InGaSb₂ are found here."], "why_null": "Values of valence_offset_eV, conduction_offset_eV, interface_dipole_eV, alignment, other_endings, hse06_gap_eV, bare_ionisation_energy_eV and bare_electron_affinity_eV that aren't known to be sound are left out."}, "run_times": ["structure search with the learned potential PET-MAD and D3 (270 atoms): 515 s on 16 vCPUs (AMD EPYC).", "r²SCAN+rVV10 potentials and edges of a bulk crystal in our DFT code, 2 runs (4 to 5 atoms): 4 to 5 s each on 16 vCPUs (AMD EPYC).", "HSE06 band edges of a bulk crystal in our DFT code, 2 runs (4 to 5 atoms): 6 to 10 s each on 16 vCPUs (AMD EPYC).", "r²SCAN+rVV10 relaxation of a slab in our DFT code, 2 runs (270 atoms): 1,071 to 1,097 s each on 60 vCPUs (Intel Xeon).", "r²SCAN+rVV10 single point of a slab in our DFT code, 2 runs (270 atoms): 800 to 1,060 s each on 60 vCPUs (Intel Xeon).", "r²SCAN+rVV10 relaxation of a slab in our DFT code, 3 runs (120 to 150 atoms): 164 to 436 s each on 16 vCPUs (AMD EPYC).", "r²SCAN+rVV10 single point of a slab in our DFT code, 3 runs (120 to 150 atoms): 191 to 321 s each on 16 vCPUs (AMD EPYC).", "r²SCAN+rVV10 relaxation of a slab in our DFT code, with no result as it stopped with an error, 4 runs: 360 to 442 s each on 16 vCPUs (Intel Xeon).", "HSE06 band edges of Sb₂Te₃, at listed points and over the zone, in our DFT code (5 atoms): 10 s on 16 vCPUs (AMD EPYC).", "HSE06 band edges of Sb₂Te₃ over the zone, without and with spin–orbit coupling, each started from r²SCAN, in our DFT code (5 atoms): 398 s on 16 vCPUs (Intel Xeon).", "HSE06 band edges of InGaSb₂, at listed points and over the zone, in our DFT code (4 atoms): 8 s on 16 vCPUs (AMD EPYC).", "HSE06 band edges of InGaSb₂ over the zone, without and with spin–orbit coupling, each started from r²SCAN, in our DFT code (4 atoms): 70 s on 16 vCPUs (Intel Xeon)."]}